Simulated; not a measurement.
{"property": "how strain changes a point defect's energies", "host": "4H-SiC", "formula": "SiC", "defect": "N on a site of C paired with a vacancy of C", "symbol": "N_C–v_C", "method": "Plane-wave PAW DFT, in a supercell of 400 sites with one k-point at Γ, Gaussian smearing of 0.01 eV and no symmetry, at 0 K and without vibrations, dispersion or spin–orbit coupling. Each charge starts from its own lowest site, structure and spin, which a search of many sites, rebonded shapes and random moves had found in r²SCAN and HSE06, without strain and with an older build. HSE06 relaxed the atoms to 0.005 eV/Å without strain, and to 0.01 at each strain of the series. DD-r²SCAN and r²SCAN each moved the atoms again, without strain. Each method has its own lattice and elastic constants, and its cutoff's middle is 510 eV in HSE06, 570 eV in DD-r²SCAN and 570 eV in r²SCAN. DD-r²SCAN is a dielectric-dependent global hybrid on r²SCAN, whose 15.1% of exact exchange is the inverse of r²SCAN's optical permittivity. G₀W₀ gives only the slope of the host's gap, on r²SCAN's orbitals and lattice and among 6×6×2 k-points. Each relaxed cell was searched for lower electronic states, with an open shell's net spin held. A strained one starts from the unstrained structure and magnetic order, so another form may come lower under strain. Dipoles come from the stress less the perfect supercell's, averaged over the defect's own symmetry. Charged formation energies have Kumagai and Oba's correction, with r²SCAN's static permittivity and its slope in the strain. Their dipoles take the band edge's own slope, in place of the program's estimated offset.", "known_error": "Against measurements, and as a share of their mean size, HSE06 missed the volumes of 12 dopants in Si, Ge, GaAs and diamond by 20% on average, the pressure shifts of 16 levels in Si, Ge, GaAs and InP by 19%, and the traceless dipoles of 6 defects in Si and diamond by 26%, with every clear sign right. Most of those levels' shifts are largely the band's own. No other host was checked, and so no oxide or nitride.", "definitions": "Strain and stress are positive in tension. The conventional cell's a lies along x and its b in the plane of x and y, and tensors are listed as xx, yy, zz, yz, xz and xy. The elastic dipole is minus the formation energy's slope in the strain, with the atoms' chemical potentials fixed. The relaxation volume is that energy's slope in the pressure, where 1 Å³ is 6.24 meV/GPa. It's the crystal's change of volume at a fixed number of sites. An atom's listed neighbours are only its nearest, and may leave out bonds that are over about a tenth longer. So these volumes and the series leave out the new site that a vacancy's atom may take elsewhere, which its formation volume and enthalpy would include. A charged defect's values depend on where its electrons go, and have the Fermi level tied to the valence band's top unless they name the conduction band. Where a strain splits either edge, dipoles and slopes take its mean, while the series takes the highest valence state and the lowest conduction one. Under biaxial strain the crystal is a film on the named plane with a free face, and under uniaxial stress a bar along the named direction with free sides, both by linear elasticity. Slopes are for the printed orientation under each equivalent plane or direction. The series takes at each sign the one that lowers the energy most, as if the defect could turn. Each charge is oriented and turned by itself, so the difference of two charges' printed slopes needn't be a level's. The values hold only for the printed form and its copies under the host's symmetry. Any form on an unlike site or along an unlike bond (basal instead of along c, or the reverse) wasn't strained, though it can lie close in energy and have slopes of the other sign.", "notes": ["By the search it can also take the charge +2 and +3, at which it wasn't strained."], "host_crystal": {"space_group": "P6_3mc", "a_b_c_Å": {"HSE06": [3.073, 3.073, 10.056], "DD-r²SCAN": [3.069, 3.069, 10.048], "r²SCAN": [3.078, 3.078, 10.077]}, "volume_per_atom_Å3": {"HSE06": 10.28, "DD-r²SCAN": 10.25, "r²SCAN": 10.33}, "bulk_modulus_GPa": {"HSE06": 232, "DD-r²SCAN": 235, "r²SCAN": 227}, "elastic_constants_in_HSE06_GPa": {"C11": 528, "C12": 115, "C13": 57, "C33": 577, "C44": 171, "C66": 207}, "band_gap_eV": {"HSE06": 3.15, "DD-r²SCAN": 3.51, "r²SCAN": 2.61}, "gap_under_pressure_meV_per_GPa": {"HSE06": 2.3, "DD-r²SCAN": 3.0, "r²SCAN": 2.3, "G₀W₀": 4.4}, "dipole_to_add_per_unit_charge_for_the_conduction_band_in_HSE06_eV": [-2.6, -2.6, 6.8, 0.0, 0.0, 0.0]}, "states": [{"charge": 1, "net_spin_μB": 0, "structure_in_HSE06": {"point_group_within_0.1_Å": "1", "in_words": "One N has 4 Si at 1.87 to 1.89 Å, and lies on a site of C, which in the perfect crystal has 4 neighbours at a mean 1.88 Å. A site of C, which in the perfect crystal has 4 neighbours at a mean 1.88 Å, is empty, with 4 Si at 1.80 to 1.87 Å from its middle.", "nearest_atoms_Å": ["N -0.02 -0.92 -1.29", "Si -1.50 0.04 1.69", "Si -0.19 0.80 -0.53", "Si 1.56 0.21 2.01", "Si 0.17 2.64 2.02", "Si 0.00 -0.88 -3.16", "Si 1.55 -1.73 -0.60", "Si -1.56 -1.79 -0.63"]}, "Bader_charges_and_volumes_in_HSE06": "N -2.40 e and 14.2 Å³; the perfect host's C -2.87 e and 16.3 Å³; the perfect host's Si +2.87 e and 4.3 Å³", "elastic_dipole_eV": {"HSE06": [-3.6, -10.0, -8.0, 6.2, 9.1, 7.5], "DD-r²SCAN": [-3.5, -9.8, -7.6, 6.3, 9.4, 7.5], "r²SCAN": [-3.3, -8.8, -6.7, 6.1, 8.9, 6.8]}, "relaxation_volume_Å3": {"HSE06": -5.0, "DD-r²SCAN": -4.7, "r²SCAN": -4.4}, "relaxation_volume_with_the_Fermi_level_at_the_conduction_band_Å3": {"HSE06": -4.6, "DD-r²SCAN": -4.3, "r²SCAN": -4.1}, "slopes_of_the_formation_energy": {"meV_per_%_of_biaxial_strain": {"(0 0 1)": {"HSE06": 121, "DD-r²SCAN": 119, "r²SCAN": 110}}, "meV_per_%_of_strain_under_uniaxial_stress": {"[1 0 0]": {"HSE06": 9, "DD-r²SCAN": 9, "r²SCAN": 11}, "[1 1 0]": {"HSE06": -12, "DD-r²SCAN": -12, "r²SCAN": -10}, "[0 1 0]": {"HSE06": 146, "DD-r²SCAN": 145, "r²SCAN": 131}}}}, {"charge": 0, "net_spin_μB": 1, "structure_in_HSE06": {"point_group_within_0.04_Å": "m", "in_words": "One N has 3 Si at 1.79 to 1.80 Å, and lies 0.21 Å from a site of C, which in the perfect crystal has 4 neighbours at a mean 1.88 Å. A site of C, which in the perfect crystal has 4 neighbours at a mean 1.88 Å, is empty, with 1 Si at 1.23 Å and 3 Si at 1.90 to 1.97 Å from its middle. The host's other largest moves are Si by 0.73 Å. The largest moments, in μB, are 0.19 on Si, 0.19 on Si and 0.13 on Si.", "nearest_atoms_Å": ["N -0.76 -0.44 1.36", "Si -0.30 -0.17 -1.21", "Si 0.74 0.43 1.82", "Si -0.76 -2.18 1.80", "Si -2.27 0.43 1.80", "Si 0.66 2.20 -0.66", "Si 2.24 -0.53 -0.66", "Si 0.62 0.36 -3.32"]}, "Bader_charges_and_volumes_in_HSE06": "N -2.34 e and 14.7 Å³", "elastic_dipole_eV": {"HSE06": [-18.2, -8.4, 13.9, 3.2, 5.6, -8.5], "DD-r²SCAN": [-18.3, -8.2, 14.8, 3.3, 5.8, -8.8], "r²SCAN": [-17.7, -7.9, 14.6, 3.2, 5.6, -8.6]}, "relaxation_volume_Å3": {"HSE06": -2.8, "DD-r²SCAN": -2.6, "r²SCAN": -2.5}, "slopes_of_the_formation_energy": {"meV_per_%_of_biaxial_strain": {"(0 0 1)": {"HSE06": 294, "DD-r²SCAN": 293, "r²SCAN": 282}}, "meV_per_%_of_strain_under_uniaxial_stress": {"[1 0 0], [1 1 0]": {"HSE06": 176, "DD-r²SCAN": 178, "r²SCAN": 172}, "[0 1 0]": {"HSE06": -3, "DD-r²SCAN": -5, "r²SCAN": -6}}}}, {"charge": -1, "net_spin_μB": 0, "structure_in_HSE06": {"point_group_within_0.1_Å": "m", "in_words": "One N has 3 Si at 1.79 Å, and lies 0.22 Å from a site of C, which in the perfect crystal has 4 neighbours at a mean 1.88 Å. A site of C, which in the perfect crystal has 4 neighbours at a mean 1.88 Å, is empty, with 1 Si at 1.07 Å and 3 Si at 1.86 to 1.94 Å from its middle. The host's other largest moves are Si by 0.85 Å.", "nearest_atoms_Å": ["N -0.75 -0.43 1.37", "Si -0.16 -0.09 -1.18", "Si -0.76 -2.18 1.78", "Si 0.75 0.43 1.80", "Si -2.26 0.43 1.78", "Si 0.60 2.17 -0.70", "Si 2.18 -0.56 -0.70", "Si 0.65 0.38 -3.31"]}, "Bader_charges_and_volumes_in_HSE06": "N -2.34 e and 14.7 Å³", "elastic_dipole_eV": {"HSE06": [-18.9, -5.1, 15.7, 3.1, 5.4, -11.9], "DD-r²SCAN": [-18.8, -4.6, 16.8, 3.2, 5.6, -12.2], "r²SCAN": [-18.3, -4.4, 16.4, 3.1, 5.4, -12.0]}, "relaxation_volume_Å3": {"HSE06": -1.8, "DD-r²SCAN": -1.4, "r²SCAN": -1.4}, "relaxation_volume_with_the_Fermi_level_at_the_conduction_band_Å3": {"HSE06": -2.2, "DD-r²SCAN": -1.9, "r²SCAN": -1.8}, "slopes_of_the_formation_energy": {"meV_per_%_of_biaxial_strain": {"(0 0 1)": {"HSE06": 271, "DD-r²SCAN": 264, "r²SCAN": 256}}, "meV_per_%_of_strain_under_uniaxial_stress": {"[1 0 0], [1 1 0]": {"HSE06": 190, "DD-r²SCAN": 190, "r²SCAN": 185}, "[0 1 0]": {"HSE06": -59, "DD-r²SCAN": -65, "r²SCAN": -63}}}}], "levels": [{"transition": "(+1/0)", "notes": ["These charges' lowest forms are different centres, on unlike sites, along unlike axes or with their parts exchanged. So this level and its shifts hold only if the defect can move from one to the other."], "above_the_valence_band_eV": {"HSE06": 1.82, "DD-r²SCAN": 1.85, "r²SCAN": 1.32}, "growth_of_its_distance_from_the_valence_band_meV_per_GPa": {"HSE06": 13, "DD-r²SCAN": 13, "r²SCAN": 12}, "growth_of_its_distance_from_the_conduction_band_meV_per_GPa": {"HSE06": -11, "DD-r²SCAN": -10, "r²SCAN": -10}}, {"transition": "(0/-1)", "above_the_valence_band_eV": {"HSE06": 2.15, "DD-r²SCAN": 2.32, "r²SCAN": 1.78}, "growth_of_its_distance_from_the_valence_band_meV_per_GPa": {"HSE06": 6, "DD-r²SCAN": 7, "r²SCAN": 7}, "growth_of_its_distance_from_the_conduction_band_meV_per_GPa": {"HSE06": -4, "DD-r²SCAN": -4, "r²SCAN": -5}}], "agreement_of_the_methods": "Each of the defect's volumes and slopes has 3 methods. Of the 18 that aren't close to zero, they agree on every sign, and their range is a median 11% of the largest size. They agree on the order of the charges' volumes.", "series_in_HSE06": {"hydrostatic_pressure": {"volume_change_%": [-1.5, 0.0, 1.5], "pressure_GPa": [3.6, 0.0, -3.38], "band_gap_eV": [3.153, 3.146, 3.138], "charge_+1": {"change_in_formation_energy_meV": [-114, 0, 102], "the_same_at_the_conduction_band_meV": [-107, 0, 94], "mean_distance_from_N_to_its_4_nearest_Si_Å": [1.875, 1.885, 1.895], "mean_distance_from_an_empty_site_of_C_to_its_neighbours_Å": [1.82, 1.837, 1.853]}, "charge_0": {"change_in_formation_energy_meV": [-68, 0, 55], "mean_distance_from_N_to_its_3_nearest_Si_Å": [1.789, 1.794, 1.799], "mean_distance_from_an_empty_site_of_C_to_its_neighbours_Å": [1.737, 1.751, 1.765]}, "charge_-1": {"change_in_formation_energy_meV": [-48, 0, 33], "mean_distance_from_N_to_its_3_nearest_Si_Å": [1.783, 1.788, 1.793], "mean_distance_from_an_empty_site_of_C_to_its_neighbours_Å": [1.674, 1.684, 1.694]}, "(+1/0)_between_different_centres_above_the_valence_band_eV": [1.87, 1.824, 1.777], "(0/-1)_above_the_valence_band_eV": [2.169, 2.148, 2.126]}, "biaxial_strain_on_(0 0 1)": {"strain_%": [-2.0, -1.0, 0.0, 1.0, 2.0], "stress_GPa": [-13.7, -6.58, 0.0, 6.06, 11.62], "volume_change_per_unit_strain": 1.8, "band_gap_eV": [2.986, 3.073, 3.146, 3.145, 3.042], "rise_of_the_valence_top_beyond_its_mean_slope_meV": [13, 3, 0, 64, 161], "charge_+1": {"change_in_formation_energy_meV": [-347, -145, 0, 156, 295], "the_same_at_the_conduction_band_meV": [-507, -218, 0, 155, 191], "mean_distance_from_N_to_its_4_nearest_Si_Å": [1.859, 1.872, 1.885, 1.898, 1.912], "mean_distance_from_an_empty_site_of_C_to_its_neighbours_Å": [1.795, 1.816, 1.837, 1.858, 1.88]}, "charge_0": {"change_in_formation_energy_meV": [-661, -312, 0, 274, 509], "mean_distance_from_N_to_its_3_nearest_Si_Å": [1.768, 1.78, 1.794, 1.808, 1.823], "mean_distance_from_an_empty_site_of_C_to_its_neighbours_Å": [1.716, 1.733, 1.751, 1.771, 1.794]}, "charge_-1": {"change_in_formation_energy_meV": [-617, -290, 0, 193, 321], "mean_distance_from_N_to_its_3_nearest_Si_Å": [1.763, 1.775, 1.788, 1.801, 1.815], "mean_distance_from_an_empty_site_of_C_to_its_neighbours_Å": [1.662, 1.673, 1.684, 1.695, 1.706]}, "(+1/0)_between_different_centres_above_the_valence_band_eV": [1.51, 1.657, 1.824, 1.942, 2.038], "(0/-1)_above_the_valence_band_eV": [2.192, 2.17, 2.148, 2.066, 1.959], "notes": ["At +2%, the two levels of the charge 0 are in reverse order, so these forms give it no stable range there, though another of its centres might."]}, "uniaxial_stress_along_[1 0 0]_unless_another_is_named": {"strain_%": [-1.0, 0.0, 1.0], "stress_GPa": [-5.12, 0.0, 4.87], "volume_change_per_unit_strain": 0.71, "band_gap_eV": [3.04, 3.146, 3.069], "rise_of_the_valence_top_beyond_its_mean_slope_meV": [55, 0, 50], "charge_+1": {"direction": ["[0 1 0]", null, "[1 1 0]"], "change_in_formation_energy_meV": [-104, 0, 28], "the_same_at_the_conduction_band_meV": [-210, 0, -49], "mean_distance_from_N_to_its_4_nearest_Si_Å": [1.881, 1.885, 1.89], "mean_distance_from_an_empty_site_of_C_to_its_neighbours_Å": [1.828, 1.837, 1.844]}, "charge_0": {"direction": ["[1 0 0]", null, "[0 1 0]"], "change_in_formation_energy_meV": [-190, 0, -9], "mean_distance_from_N_to_its_3_nearest_Si_Å": [1.788, 1.794, 1.799], "mean_distance_from_an_empty_site_of_C_to_its_neighbours_Å": [1.746, 1.751, 1.76]}, "charge_-1": {"direction": ["[1 0 0]", null, "[0 1 0]"], "change_in_formation_energy_meV": [-257, 0, -111], "mean_distance_from_N_to_its_3_nearest_Si_Å": [1.783, 1.788, 1.793], "mean_distance_from_an_empty_site_of_C_to_its_neighbours_Å": [1.68, 1.684, 1.69]}, "(+1/0)_between_different_centres_above_the_valence_band_eV": [1.739, 1.824, 1.787], "(0/-1)_above_the_valence_band_eV": [2.081, 2.148, 2.045]}}, "run_times": ["HSE06 relaxation and search for lower states of the perfect supercell, in the DFT code (400 atoms): 40 s on one H200.", "HSE06 relaxation and search for lower states, in the DFT code, 3 runs (399 atoms): 713 to 1,882 s each on 32 vCPUs (AMD EPYC, Intel Xeon).", "HSE06 relaxations and searches for lower states under strain of the perfect supercell, in the DFT code, 3 runs (400 atoms): 72 to 78 s each on one H200.", "HSE06 relaxations and searches for lower states under strain of the perfect supercell, in the DFT code, 2 runs (400 atoms): 73 to 140 s each on one H100.", "HSE06 relaxations and searches for lower states under strain, in the DFT code, 3 runs (399 atoms): 264 to 323 s each on one H100.", "DD-r²SCAN relaxation and search for lower states of the perfect supercell, in the DFT code (400 atoms): 55 s on one H200.", "DD-r²SCAN relaxation and search for lower states, in the DFT code, 3 runs (399 atoms): 63 to 68 s each on one H100.", "r²SCAN relaxation and search for lower states of the perfect supercell, in the DFT code (400 atoms): 135 s on 16 vCPUs (AMD EPYC).", "r²SCAN relaxation and search for lower states, in the DFT code, 3 runs (399 atoms): 218 to 801 s each on 16 vCPUs (AMD EPYC, Intel Xeon)."]}